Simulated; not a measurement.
{"formula": "In2Ta3Te6", "space_group": "R32", "property": "orbital make-up of the electronic states", "method": {"name": "r²SCAN+rVV10, with Löwdin's projections of the states", "program": "our DFT code", "known_error": "In our tests on 61 crystals, our DFT code and VASP agreed within 0.05 eV on a centre and 1 point on a share nine times in ten, but another choice of orbitals often changes a share by 10 to 60% of itself, and typically moves a centre by 0.1 eV, or by 0.3 for an early metal's d and 0.7 for a metal's p."}, "notes": ["Our DFT code projects the states on free atoms' orbitals, made orthogonal by Löwdin's method, and our own script averages over energy, so counts and shares are approximate.", "A shell's centre is the mean energy of the middle 80% of its filled states, over all its element's atoms, and its marks are the means around their 10% and 90% points. Its count includes its share of the bonds, so a formally empty shell has one too.", "Energies are from the Fermi level, and states are counted down to −17 eV. A shell may have gaps between its marks, so its centre is a mean and needn't be a level. Weight in a distant band can pull a mark far out, and the centre too.", "Densities of states are of both spins, and are converged to about 5%, except beside narrow peaks and in dips. Those at the Fermi level are averaged over about 0.1 eV, so beside a steep edge they take in its tail.", "The rest of the states lies in shells that aren't named, such as most elements' outer s, or in no orbital, as between the atoms. Most metals' empty p shells aren't projected on, so their neighbours' counts and shares take in part of that weight.", "These states are calculated without spin–orbit coupling, which would split In 5p, Ta 5d and Te 5p."], "values": {"filled_shells": {"In 5s": {"electrons_per_atom": 1.8, "centre_eV": -4.03, "lower_mark_eV": -6.8, "upper_mark_eV": -1.3}, "In 5p": {"electrons_per_atom": 1.3, "centre_eV": null, "lower_mark_eV": null, "upper_mark_eV": -1.0}, "Ta 5d": {"electrons_per_atom": 4.2, "centre_eV": -2.27, "lower_mark_eV": -7.0, "upper_mark_eV": -0.3}, "Te 5s": {"electrons_per_atom": 1.7, "centre_eV": -11.66, "lower_mark_eV": -12.6, "upper_mark_eV": -8.1}, "Te 5p": {"electrons_per_atom": 4.2, "centre_eV": -3.32, "lower_mark_eV": -5.7, "upper_mark_eV": -1.4}}, "states_at_the_fermi_level_per_eV_per_atom": 0.37, "mean_states_per_eV_per_atom_in_ranges_from_the_fermi_level": {"−1.5 to 0 eV": 0.5, "−0.3 to 0 eV": 0.62, "0 to 0.3 eV": 0.22, "0 to 1.5 eV": 0.23}, "shares_at_the_fermi_level_percent": {"Ta 5d": 71, "Te 5p": 12, "In 5p": 7, "In 5s": 2, "Te 5s": 1, "the rest": 5}, "states_at_the_fermi_level_per_eV_per_atom_of_its_element": {"In 5s": 0.046, "In 5p": 0.15, "Ta 5d": 0.96, "Te 5s": 0.008, "Te 5p": 0.083}}, "structure": {"cell": {"a": 6.435, "c": 25.932}, "sites": [["In", "6c", 0, 0, 0.1665], ["Ta", "3a", 0, 0, 0], ["Ta", "6c", 0, 0, 0.3331], ["Te", "18f", -0.0002, 0.3312, 0.4022]], "relaxed_in": "r²SCAN+rVV10", "starting_structure": "a guess, made by putting other elements into another crystal's structure, and relaxing or resizing it with learned potentials"}, "ground_state": {"method": "r²SCAN+rVV10", "program": "our DFT code", "energy_above_hull_meV_per_atom": 94, "magnetic_order": "none"}, "notes_on_the_results": {"notes": ["Part of In 5p lies far down, among the s bands, which pull its lower mark down to −11.9 eV, and can pull its centre too, which comes out at −4.79 eV, so neither is given as a value.", "Within 1.5 eV of the Fermi level the density of states, per eV and atom and averaged over about 0.1 eV, is highest (0.83) at −0.30 eV. It stays above half of that from −0.72 to −0.03 eV. Within 1.5 eV of the Fermi level it is lowest (0.047) at +0.65 eV."]}, "run_times": {"this_property": ["Our DFT code, r²SCAN+rVV10 single point with density of states (11 atoms, 7×7×7 k-mesh, 12×12×12 k-mesh for the density of states): 82 s on 16 vCPUs (Intel Xeon)."]}}